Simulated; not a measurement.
{"formula": "Mo3Al2Ge4", "space_group": "C2", "property": "plasma frequency and Fermi velocity", "method": {"name": "r²SCAN", "program": "The DFT code and BoltzTraP2 26.3.1", "known_error": "In our tests on 28 metals, its plasma frequencies missed the measured ones by 13% in the median and were mostly too high, most of all in the magnets Fe and FeSn, at 1.7 and 2.6 times the measured."}, "notes": ["BoltzTraP2 interpolated the bands from 438 irreducible k-points. The sums over the Fermi surface are at 300 K, without spin–orbit coupling. The plasma frequency is Drude's, unscreened. All electrons are taken to have one mean free path λ, which isn't calculated. Correlations that make electrons heavier are left out."], "values": {"plasma_frequency_eV": 2.41, "rms_fermi_velocity_1e5_m_per_s": 2.51, "resistivity_times_mean_free_path_1e-16_ohm_m2": 24.3, "lowest_plasma_frequency_eV": 2.04, "highest_plasma_frequency_eV": 3.01, "resistivity_times_mean_free_path_along_best_axis_1e-16_ohm_m2": 16.7, "resistivity_times_mean_free_path_along_worst_axis_1e-16_ohm_m2": 32.7}, "structure": {"cell": {"a": 4.815, "b": 8.351, "c": 6.687, "beta": 90.24}, "sites": [["Mo", "2a", 0, 0, 0], ["Mo", "4c", 0.2488, 0.7496, 0.3264], ["Al", "4c", 0.2439, 0.4162, 0.3357], ["Ge", "2a", 0, 0.341, 0], ["Ge", "2a", 0, 0.6644, 0], ["Ge", "4c", 0.2479, 0.0822, 0.3381]], "relaxed_in": "r²SCAN", "starting_structure": "a guess, made by putting other elements into another crystal's structure, and relaxing or resizing it with learned potentials"}, "ground_state": {"method": "r²SCAN", "program": "dft", "energy_above_hull_meV_per_atom": 6, "magnetic_order": "none"}, "notes_on_the_results": {"notes": ["The plasma frequency is 3.01 eV along c, 2.06 along a and 2.04 along b, with a root mean square of 2.41. On their own k-mesh, these sums have 0.53 states per eV and atom at the Fermi level.", "The resistivity times λ is 16.7 × 10⁻¹⁶ Ω m² along c, 30.1 along a and 32.7 along b, with a harmonic mean of 24.3."]}, "run_times": {"this_property": ["r²SCAN single point with band energies, 3 runs (9 atoms, 320 k-points): from 13 s (bands at 438 k-points) to 15 s (bands at 320 k-points) on 16 vCPUs (AMD EPYC), summing to 43 s.", "BoltzTraP2, band interpolation and Boltzmann transport, 2 runs (9 atoms, 3 bands): 3 s (171 irreducible k-points) and 3 s (438 irreducible k-points) on 4 vCPUs (AMD EPYC).", "Together these used 12 vCPU-minutes."]}}